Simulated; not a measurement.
{"material": "amorphous As₁₆Si₉Se₄₅Te₃₀", "family": "chalcogenide glasses", "design": {"Ge": 0, "As": 16, "Sb": 0, "Si": 9, "Ga": 0, "chalcogens": {"Se": 60, "Te": 40}}, "nominal_atomic_percent": {"As": 16, "Si": 9, "Se": 45.0, "Te": 30.0}, "method": "One small cell of this glass, which a learned potential quenched from the melt. r²SCAN-D3 in the DFT code relaxed the atoms without spin, in a cell whose volume the potential had set, and HSE06 was run on the result. A gap lies between a cell's highest filled and lowest empty levels at Γ. The gap without tail states leaves about four orbitals per hundred atoms out of each band. The formation energy is from the elements' crystals, with no correction. The quench is many orders of magnitude faster than any real melt's, and the glass has no hydrogen or pores, so a deposited film may be denser or lighter. This composition may crystallise or unmix when it is really melted. In tests r²SCAN-D3 lowered the potential's resting cells by 20 to 75 meV/atom, so the potential's structures are approximate.", "check_against_measurements": "None of these values has been checked against measurements.", "atoms_in_the_cell": {"As": 12, "Se": 35, "Si": 7, "Te": 23}, "shows_crystalline_order": false, "formation_energy_ev_per_atom": -0.096, "r2scan_gap_ev": 1.009, "r2scan_gap_without_tail_states_ev": 1.484, "hse06_gap_ev": 1.405, "hse06_gap_without_tail_states_ev": 1.952, "relaxation": {"converged": true, "steps": 23, "energy_change_ev": -2.479, "largest_force_left_ev_per_angstrom": 0.057}, "structure_from_the_learned_potential": {"cubic_cell_side_angstrom": 13.645, "positions_angstrom": {"As": [[7.024, 11.884, 11.051], [1.637, 8.307, 9.828], [0.959, 7.747, 13.297], [9.372, 11.23, 8.681], [9.269, 10.974, 2.549], [12.208, 4.224, 12.744], [13.188, 1.959, 4.029], [9.405, 6.675, 13.449], [3.707, 1.14, 5.523], [5.648, 4.415, 3.156], [9.03, 8.549, 5.166], [3.156, 1.538, 2.05]], "Se": [[10.162, 1.493, 0.665], [6.953, 8.152, 9.829], [0.106, 0.515, 12.356], [1.687, 2.879, 10.375], [10.492, 7.22, 8.561], [8.63, 1.875, 11.036], [3.33, 9.803, 8.906], [3.593, 1.688, 13.325], [12.417, 0.723, 5.959], [7.492, 12.715, 13.289], [11.071, 2.949, 3.447], [0.485, 10.117, 12.916], [6.83, 4.134, 1.07], [11.393, 5.712, 0.81], [2.108, 12.959, 5.273], [10.414, 8.493, 12.172], [7.573, 10.491, 5.232], [0.746, 13.074, 8.826], [11.061, 10.667, 7.054], [7.643, 7.099, 3.755], [5.129, 13.426, 6.946], [10.971, 11.454, 0.852], [10.759, 12.726, 11.299], [0.696, 3.964, 0.282], [9.183, 5.252, 11.486], [10.652, 9.286, 3.552], [12.858, 5.785, 10.98], [11.873, 2.199, 9.338], [1.558, 11.251, 1.018], [9.202, 13.539, 7.913], [3.33, 3.865, 2.65], [9.834, 13.004, 3.81], [2.841, 7.429, 11.779], [13.28, 0.242, 2.329], [2.148, 2.404, 6.948]], "Si": [[0.883, 0.511, 6.796], [9.266, 0.305, 12.561], [0.141, 1.2, 10.167], [10.185, 0.726, 9.806], [1.517, 2.303, 12.584], [11.07, 13.45, 1.951], [10.779, 6.72, 10.783]], "Te": [[11.047, 4.623, 5.382], [4.187, 5.487, 9.278], [0.386, 6.062, 3.25], [5.514, 0.401, 2.647], [1.672, 6.326, 8.104], [2.224, 7.665, 1.995], [6.808, 2.257, 4.171], [4.017, 11.019, 0.316], [5.321, 1.252, 9.033], [9.236, 3.28, 6.983], [5.623, 3.855, 11.137], [6.291, 9.45, 11.851], [5.429, 5.663, 13.228], [3.632, 9.174, 6.44], [12.269, 9.09, 8.651], [5.056, 10.171, 2.721], [4.625, 12.895, 10.786], [13.338, 7.458, 5.537], [7.07, 10.134, 7.795], [5.303, 4.446, 6.966], [1.177, 9.825, 5.338], [7.786, 5.527, 7.624], [6.992, 8.448, 1.682]]}}, "structure_relaxed_by_dft": {"cubic_cell_side_angstrom": 13.645, "positions_angstrom": {"As": [[6.758, 12.135, 11.26], [1.461, 7.996, 9.979], [1.018, 7.538, 13.576], [9.37, 11.019, 8.748], [9.102, 11.081, 2.596], [12.053, 4.084, 12.865], [13.114, 1.938, 4.205], [9.759, 6.907, 13.33], [3.554, 1.21, 5.445], [5.916, 4.494, 2.332], [9.26, 8.35, 4.847], [2.943, 1.619, 2.027]], "Se": [[9.956, 1.706, 0.724], [7.132, 8.594, 10.466], [13.515, 0.116, 12.36], [1.531, 2.465, 10.39], [11.447, 7.146, 8.46], [8.377, 1.914, 11.004], [2.999, 9.678, 9.156], [3.364, 1.333, 13.326], [12.291, 0.658, 6.085], [7.171, 13.062, 13.469], [11.132, 3.243, 3.823], [0.622, 9.987, 13.292], [7.064, 4.022, 0.265], [11.413, 5.673, 0.936], [1.962, 13.056, 5.126], [11.055, 8.518, 12.0], [7.795, 10.234, 5.073], [0.594, 12.778, 8.776], [10.936, 10.526, 6.988], [7.822, 6.951, 3.431], [5.35, 0.033, 6.589], [10.84, 11.628, 0.866], [10.333, 12.692, 11.503], [0.56, 3.61, 0.307], [9.422, 5.503, 11.382], [10.699, 9.422, 3.248], [13.091, 5.423, 11.123], [11.704, 2.0, 9.572], [1.329, 11.075, 1.542], [8.992, 13.308, 8.02], [3.589, 3.915, 2.209], [9.571, 13.171, 3.811], [2.771, 7.32, 11.917], [13.014, 0.385, 2.388], [2.051, 2.237, 7.105]], "Si": [[0.755, 0.386, 6.829], [9.002, 0.498, 12.689], [13.583, 0.835, 10.19], [9.899, 0.593, 9.893], [1.283, 1.92, 12.593], [10.819, 13.593, 1.974], [11.258, 6.676, 10.686]], "Te": [[11.508, 4.702, 5.864], [4.47, 5.732, 8.658], [1.578, 6.012, 3.83], [5.04, 0.175, 2.772], [1.757, 5.964, 8.358], [2.714, 7.602, 1.934], [6.849, 2.562, 3.858], [3.882, 11.512, 1.231], [5.53, 1.419, 8.7], [9.59, 3.959, 7.699], [4.744, 4.058, 10.836], [5.529, 9.95, 11.967], [5.648, 5.838, 12.793], [3.395, 9.255, 6.694], [12.513, 9.478, 8.677], [5.601, 10.225, 3.263], [4.522, 13.227, 10.443], [13.334, 7.662, 4.965], [7.163, 9.656, 8.122], [5.598, 3.953, 5.995], [1.177, 9.961, 5.29], [7.621, 5.64, 6.808], [7.077, 8.512, 1.572]]}}, "run_times": ["a learned potential's quench at 0.5 K/ps in LAMMPS, 4 melts to a run, 4 runs (400 atoms): 7,956 to 8,020 s each on 4 vCPUs (AMD EPYC).", "a learned potential's quench of 6 small cells in LAMMPS (77 atoms): 203 s on 4 vCPUs (AMD EPYC).", "r²SCAN-D3 relaxation, 6 runs (76 to 81 atoms): 265 to 739 s each on 16 vCPUs (AMD EPYC).", "r²SCAN-D3 single point, 6 runs (76 to 81 atoms): 10 to 20 s each on 16 vCPUs (AMD EPYC, Intel Xeon).", "HSE06 single point, 6 runs (76 to 81 atoms): 28 to 46 s each on 16 vCPUs (AMD EPYC)."]}